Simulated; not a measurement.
{"formula": "La3In", "space_group": "P6_3/mmc", "property": "plasma frequency and Fermi velocity", "method": {"name": "r²SCAN", "program": "The DFT code and BoltzTraP2 26.3.1", "known_error": "In our tests on 28 metals, its plasma frequencies missed the measured ones by 13% in the median and were mostly too high, most of all in the magnets Fe and FeSn, at 1.7 and 2.6 times the measured."}, "notes": ["BoltzTraP2 interpolated the bands from 84 irreducible k-points. The sums over the Fermi surface are at 300 K, without spin–orbit coupling. The plasma frequency is Drude's, unscreened. All electrons are taken to have one mean free path λ, which isn't calculated. Correlations that make electrons heavier are left out.", "These are the figures of the magnetic order that is given, and can change much with that order."], "caution": "The crystal's structure or ground state is in some doubt; see the notes after the results.", "structure": {"cell": {"a": 7.325, "c": 5.676}, "sites": [["La", "6h", 0.8204, 0.6408, 0.25], ["In", "2c", "1/3", "2/3", 0.25]], "relaxed_in": "r²SCAN", "starting_structure": "a guess, made by putting other elements into another crystal's structure, and relaxing or resizing it with learned potentials"}, "values": {"plasma_frequency_eV": 2.79, "rms_fermi_velocity_1e5_m_per_s": 2.94, "resistivity_times_mean_free_path_1e-16_ohm_m2": 20.7, "lowest_plasma_frequency_eV": 2.11, "highest_plasma_frequency_eV": 3.07, "resistivity_times_mean_free_path_along_best_axis_1e-16_ohm_m2": 17.4, "resistivity_times_mean_free_path_along_worst_axis_1e-16_ohm_m2": 33.0, "spin_polarisation_of_current_percent": -19}, "ground_state": {"method": "r²SCAN", "program": "dft", "energy_above_hull_meV_per_atom": 0, "magnetic_order": "ferromagnetic", "kind_of_order_is_decided_in_this_method": false}, "notes_on_the_results": {"notes": ["The plasma frequency is 3.07 eV in the ab plane and 2.11 along c, with a root mean square of 2.79.", "The resistivity times λ is 17.4 × 10⁻¹⁶ Ω m² in the ab plane and 33.0 along c, with a harmonic mean of 20.7.", "The mean plasma frequency is 1.77 eV for the majority spin and 2.15 eV for the minority spin, which add in squares. In these sums the two spins have 0.67 and 0.46 states per eV and atom, with root-mean-square velocities of 2.43 and 3.56 × 10⁵ m/s. With one relaxation time, the current's spin polarisation is 19%, in favour of the minority spin.", "The remaining notes are on the crystal's structure and ground state.", "The magnetic order is undecided, since the lowest states are too close to rank with confidence. DFT often gives a metal weak moments that the real one lacks, so this one's may not be real."]}, "run_times": {"this_property": ["r²SCAN single point with band energies, 3 runs (8 atoms, 441 k-points, spin-polarised): from 21 s (bands at 40 k-points) to 39 s (bands at 320 k-points) on 16 vCPUs (AMD EPYC), summing to 85 s.", "BoltzTraP2, band interpolation and Boltzmann transport, 2 runs (8 atoms, 16 bands): 5 s (40 irreducible k-points) and 5 s (84 irreducible k-points) on 4 vCPUs (AMD EPYC).", "Together these used 23 vCPU-minutes."]}}